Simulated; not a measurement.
{"material": "Pm-3m TmIn₃(100) on Ia-3 In₂O₃(100)", "family": "metals on semiconductors and insulators", "design": {"substrate": "In2O3", "film": "TmIn3", "fit": 1}, "method": "One abrupt interface between two stoichiometric slabs in vacuum, at 0 K, with the film strained to the substrate. Indices are on the axes of each space group's standard setting. Each crystal was relaxed beforehand in r²SCAN+rVV10 in VASP. The learned potential PET-MAD ranked its faces and endings, and with D3 chose the arrangement, and but for magnetic metals and some other magnets set the film's thinning and inner displacements and each slab's far face, which DFT holds as they are. r²SCAN+rVV10 in our DFT code (PAW, 480 eV, dipole correction) relaxed up to 6 Å on each side of the interface, and the same atoms of each slab alone, for up to three pairs of endings. The values are those of the pair with the highest work of separation less the cost of its two cuts, which is the potential's less what the bare slabs gain in DFT. Band edges are those of the unstrained bulk crystals in HSE06, plus any spin–orbit shift from r²SCAN in VASP, lined up by the atoms' potentials in each slab's middle, and followed to the interface along any field there.", "check_against_measurements": {"summary": "The barriers were compared with published measurements on 249 pairs, whatever face was measured and with a pair's two barriers related by its measured gap, and were 0.45 eV off for electrons and 0.53 for holes (root mean square), with the largest misses on wide gaps. Their differences between two substrates under one metal beat predicting none, though for electrons only narrowly without the gaps of over 5 eV, but those between two metals on one substrate didn't: they were 0.44 eV off against 0.38, though 70% of those measured at 0.2 eV or more had the right sign. The works were compared with those of 62 pairs, mostly from liquid drops on ceramics or glass and then raised by 28% (the median by which the solid metals' calculated surface energies exceed their liquids' measured surface tensions), and were 0.76 J/m² too high on average, most of all on nitrides, SiC and diamond, and their differences were worse than predicting none (1.04 against 0.54 J/m²). The dipole is unchecked. Where two metals' barriers were calculated to differ by 0.65 eV or more, the measured difference was typically a third of that, so a ranking of metals is the calculation's, and may not hold in real contacts. The 25 electron barriers that were calculated at 0.6 eV or less, with 1.5 eV or more for holes, were 0.5 eV too low on average. About a fifth of the library was added after this comparison: most of its magnets, ordered alloys and semimetals, every crystal of over 24 atoms, and those with Pr, Nd or a noble gas. Eleven electron barriers with those metals, seven of them Cr's, were then 0.77 eV off, or 0.43 without Cr on BN, which was 2.2 eV too low. Three more were stopped unfinished.", "properties": {"electron barrier": {"bar": "missed, with an error in a change of substrate of 0.63 eV, against a bar of 0.40 and 1.31 for predicting no change", "least_change_taken_as_resolved": "0.65 eV"}, "hole barrier": {"bar": "missed, with an error in a change of substrate of 0.80 eV, against a bar of 0.40 and 1.71 for predicting no change", "least_change_taken_as_resolved": "0.8 eV"}}, "failed": {"a barrier's change between two metals on one substrate": "an error of 0.44 eV, against a bar of 0.40 and 0.38 for predicting no change", "work of separation": "an error in a change of 1.04 J/m², against a bar of 0.45 and 0.54 for predicting no change"}}, "known_limit": "Against measurements of liquid metals on crystals with a gap, this method's works of separation did worse than predicting no change. They are those of ideal, clean faces, and can be many times the measured ones, above all on diamond, SiC and nitrides. Where our DFT code holds a lanthanide's 4f shell in the core, it uses pslibrary's PAW files with an added f projector. That projector was set by agreement with VASP, so a repeat in VASP isn't wholly independent.", "warnings": ["The 4f electrons of Tm are held in the core, as for a trivalent atom, by pslibrary's PAW files with an added f projector that was set by agreement with VASP.", "Only those faces of In₂O₃ that have small cells were tried, so it may have one of lower energy.", "Nothing tests how far the two crystals would react in time, or whether this interface could be grown. Other faces, endings or oxygen contents can give very different values."], "caution": "Some of these results are doubtful; see the notes after them.", "substrate": {"formula": "In2O3", "space_group": "Ia-3", "lattice_lengths_A": [10.15, 10.15, 10.15], "face": "(100)", "cells_in_the_ending": 1, "outer_planes_before_relaxing": "O₂, In₂ at 1.2 Å, In₂ at 1.5 Å, O₆ at 2.3 Å (the cut goes through a plane of O₈, and leaves it partly filled, with O₂)", "on_the_relaxed_bare_face": "each element's outermost atom lies at a depth of 0.0 Å for O and 1.2 Å for In", "hse06_gap_eV": 2.6, "r2scan_rvv10_gap_without_spin_orbit_coupling_eV": 1.61, "spin_orbit_coupling_included": true, "bare_ionisation_energy_eV": 8.41, "bare_electron_affinity_eV": 5.81}, "film": {"formula": "TmIn3", "space_group": "Pm-3m", "lattice_lengths_A": [4.554, 4.554, 4.554], "face": "(100)", "cells_in_the_ending": 1, "outer_planes_before_relaxing": "TmIn, In₂ at 2.3 Å", "on_the_relaxed_bare_face": "each element's outermost atom lies at a depth of 0.0 Å for In and 0.2 Å for Tm", "note": "The lattice lengths are the unstrained crystal's, and the bare levels the strained film's.", "bare_work_function_eV": 3.69}, "fit": "5 cells of TmIn₃(100) on 1 of In₂O₃(100), with [02-1] along [001], in 103.0 Å² and 220 atoms; the film is strained by −0.3% and −0.3% in the plane and +0.4% along its normal", "values": {"electron_barrier_eV": -0.67, "hole_barrier_eV": 3.28, "work_of_separation_J_per_m2": 2.76, "shortest_distance_across_A": 2.03, "interface_dipole_eV": -1.45}, "standard_errors": {"electron_barrier_eV": 0.67, "hole_barrier_eV": 0.67, "interface_dipole_eV": 0.67}, "definitions": {"electron_barrier_eV": "The substrate's conduction edge less the Fermi level.", "hole_barrier_eV": "The Fermi level less the substrate's valence edge.", "work_of_separation_J_per_m2": "The energy to part the interface into two relaxed slabs, with the film still strained.", "shortest_distance_across_A": "The shortest distance between an atom of the substrate and one of the film.", "interface_dipole_eV": "How far joining raises the film's levels against the substrate's, from where a common vacuum level puts them.", "standard_errors": "Rough allowances for tied endings, a field in a slab, charge in r²SCAN's bands or a semimetal's gap on the k-mesh. They aren't statistical, and leave out the method's own error."}, "search": ["the learned potential PET-MAD, with D3's dispersion, relaxed 64 placings of 4 pairs of endings, and has a work of separation of 2.60 J/m² for this one", "In₂O₃ ends, before relaxing and in one cell of its face, in O₂, In₂ at 1.2 Å, In₂ at 1.5 Å, O₆ at 2.3 Å (the cut goes through a plane of O₈, and leaves it partly filled, with O₂)", "TmIn₃ ends, before relaxing and in one cell of its face, in TmIn, In₂ at 2.3 Å", "the potential has no spin, and was given Y in place of Tm"], "other_endings": ["in the same DFT with In₂O₃ ending in O, In₂ at 1.2 Å, In₂ at 1.5 Å, O₇ at 2.4 Å (the cut goes through a plane of O₈, and leaves it partly filled, with O), which ranks 0.24 J/m² behind: electron barrier −0.65 eV, hole barrier 3.26 eV, dipole −0.40 eV and work of separation 2.67 J/m², with a bare ionisation energy of 7.34 eV for In₂O₃ and Tm–O nearest across (its joined cell's furthest atom, of Tm, moved 1.84 Å; less sure, for charge in r²SCAN's own bands, a negative barrier, states deep in a bare slab's gap, a rearranged joined cell and the start of a reaction or of mixing)", "in the same DFT with TmIn₃ ending in In₂, TmIn at 2.3 Å, which ranks 1.32 J/m² behind: electron barrier −0.37 eV, hole barrier 2.98 eV, dipole −1.11 eV and work of separation 1.44 J/m², with a bare work function of 4.32 eV for TmIn₃ and In–O nearest across (its joined cell's furthest atom, of In, moved 1.76 Å; less sure, for charge in r²SCAN's own bands, a negative barrier, states deep in a bare slab's gap, a rearranged joined cell and the start of a reaction or of mixing)"], "bonding": "shortest distance across 2.03 Å (Tm–O, the film's atom first); contacts within 1.17 times their covalent radii and 0.7 Å of both atoms' shortest: Tm–O 7.8 per nm² at 2.03–2.19 Å, In–O 2.9 per nm² at 2.16–2.27 Å, In–In 1.9 per nm² at 3.01–3.20 Å, Tm–In 3.9 per nm² at 3.04–3.39 Å", "structure": {"cell_A": [[10.15, 0.0, 0.0], [0.0, 10.15, 0.0], [0.0, 0.0, 50.4]], "symbols": "O O In In In In O O O O O O O O O O In In In In In In In In O O O O O O O O O O O O In In In In In In In In O O O O O O O O O O O O In In In In In In In In O O O O O O O O O O O O In In In In In In In In O O O O O O O O O O O O In In In In In In In In O O O O O O O O O O O O In In In In In In In In O O O O O O O O O O O O In In In In In In In In O O O O O O O O O O In In In In O O In In Tm In In In Tm In In In Tm In In In Tm In In In Tm In In In Tm In In In Tm In In In Tm In In In Tm In In In Tm In In In Tm In In In Tm In In In Tm In In In Tm In In In Tm In", "substrate_atoms": 160, "positions_from_the_learned_potential_A": [[8.84, 6.26, 7.57], [6.41, 3.89, 7.58], [5.58, 2.58, 8.78], [9.66, 7.57, 8.78], [2.54, 10.15, 9.34], [7.62, 5.08, 8.81], [1.37, 8.39, 9.47], [8.96, 3.63, 9.82], [6.27, 6.53, 9.81], [3.72, 1.76, 9.48], [8.68, 9.07, 9.84], [6.56, 1.08, 9.84], [6.18, 3.77, 10.43], [1.16, 1.14, 10.32], [9.04, 6.38, 10.42], [3.92, 9.01, 10.33], [7.53, 7.68, 11.08], [7.7, 2.47, 11.09], [2.54, 2.45, 11.24], [2.54, 7.7, 11.24], [5.19, 0.32, 11.19], [9.93, 4.76, 11.27], [10.04, 9.84, 11.19], [5.3, 5.39, 11.27], [9.04, 1.22, 12.19], [3.9, 3.89, 12.1], [6.19, 8.94, 12.19], [1.18, 6.27, 12.1], [3.56, 1.08, 12.49], [1.52, 9.07, 12.49], [6.69, 6.25, 12.62], [8.54, 3.91, 12.62], [3.91, 6.62, 12.44], [6.31, 1.55, 12.65], [8.92, 8.61, 12.65], [1.17, 3.53, 12.44], [2.54, 5.07, 13.35], [7.61, 0.0, 13.4], [9.8, 2.53, 13.73], [0.31, 7.62, 13.71], [5.43, 7.62, 13.72], [4.77, 2.53, 13.71], [7.61, 5.08, 14.1], [2.54, 0.0, 14.07], [6.28, 3.51, 14.83], [3.87, 8.58, 14.83], [1.2, 1.57, 14.83], [8.95, 6.64, 14.83], [6.64, 9.04, 14.92], [8.58, 1.11, 14.92], [3.51, 3.96, 14.92], [1.57, 6.19, 14.92], [1.11, 8.95, 15.28], [6.19, 6.28, 15.28], [3.96, 1.2, 15.28], [9.04, 3.87, 15.28], [2.54, 2.54, 16.25], [2.54, 7.61, 16.25], [7.61, 7.61, 16.25], [7.61, 2.54, 16.25], [0.0, 5.42, 16.25], [5.08, 9.81, 16.25], [5.08, 4.73, 16.25], [0.0, 0.34, 16.25], [3.96, 6.28, 17.22], [9.04, 8.95, 17.22], [1.11, 3.87, 17.22], [6.19, 1.2, 17.22], [8.58, 6.19, 17.59], [6.64, 3.96, 17.59], [1.57, 1.11, 17.59], [3.51, 9.04, 17.59], [8.95, 1.57, 17.68], [1.2, 6.64, 17.68], [3.87, 3.51, 17.68], [6.28, 8.58, 17.68], [7.61, 0.0, 18.45], [2.54, 5.08, 18.45], [4.73, 7.61, 18.79], [5.42, 2.54, 18.79], [0.34, 2.54, 18.79], [9.81, 7.61, 18.79], [2.54, 0.0, 19.13], [7.61, 5.08, 19.13], [1.2, 8.58, 19.9], [8.95, 3.51, 19.9], [6.28, 6.64, 19.9], [3.87, 1.57, 19.9], [1.57, 3.96, 19.99], [3.51, 6.19, 19.99], [8.58, 9.04, 19.99], [6.64, 1.11, 19.99], [6.19, 3.87, 20.36], [1.11, 1.2, 20.36], [9.04, 6.28, 20.36], [3.96, 8.95, 20.36], [7.61, 7.61, 21.33], [7.61, 2.54, 21.33], [2.54, 2.54, 21.33], [2.54, 7.61, 21.33], [5.08, 0.34, 21.33], [0.0, 4.73, 21.33], [0.0, 9.81, 21.33], [5.08, 5.42, 21.33], [9.04, 1.2, 22.3], [3.96, 3.87, 22.3], [6.19, 8.95, 22.3], [1.11, 6.28, 22.3], [3.51, 1.11, 22.66], [1.57, 9.04, 22.66], [6.64, 6.19, 22.66], [8.58, 3.96, 22.66], [3.87, 6.64, 22.76], [6.28, 1.57, 22.76], [8.95, 8.58, 22.76], [1.2, 3.51, 22.76], [2.53, 5.08, 23.44], [7.61, 10.15, 23.44], [9.84, 2.51, 23.82], [0.35, 7.63, 23.85], [5.38, 7.65, 23.83], [4.73, 2.52, 23.82], [7.63, 5.09, 24.19], [2.56, 10.11, 24.19], [6.24, 3.56, 25.11], [3.85, 8.53, 25.1], [1.21, 1.53, 24.98], [8.99, 6.62, 25.11], [6.58, 9.12, 25.01], [8.63, 1.06, 24.98], [3.45, 3.94, 24.97], [1.63, 6.22, 25.06], [1.12, 8.94, 25.46], [6.22, 6.32, 25.47], [3.99, 1.17, 25.42], [9.02, 3.87, 25.46], [2.58, 2.48, 26.34], [2.42, 7.61, 26.52], [7.66, 7.82, 26.25], [7.61, 2.38, 26.22], [0.16, 5.33, 26.29], [5.06, 9.81, 26.44], [4.88, 4.88, 26.19], [0.01, 0.34, 26.41], [3.85, 6.24, 27.45], [8.93, 9.04, 27.3], [1.32, 3.9, 27.29], [6.24, 1.24, 27.4], [1.57, 1.16, 27.79], [3.43, 8.97, 27.9], [8.95, 1.69, 27.71], [0.76, 6.68, 27.85], [4.13, 3.4, 27.58], [6.27, 8.51, 27.73], [7.71, 10.12, 28.68], [3.0, 4.75, 28.89], [4.81, 7.6, 28.92], [0.24, 2.81, 28.79], [4.25, 1.01, 29.92], [5.13, 4.49, 29.93], [2.01, 7.9, 42.83], [9.12, 6.88, 42.83], [0.99, 5.87, 40.33], [10.13, 8.91, 40.46], [2.01, 7.9, 38.06], [9.12, 6.88, 38.06], [1.0, 5.87, 35.77], [0.03, 8.89, 35.67], [2.08, 7.87, 33.15], [9.3, 6.84, 33.29], [0.37, 6.2, 29.84], [0.06, 8.99, 31.14], [4.04, 1.81, 42.83], [1.0, 0.79, 42.83], [3.02, 9.93, 40.33], [2.01, 2.82, 40.46], [4.04, 1.81, 38.06], [1.0, 0.79, 38.06], [3.01, 9.92, 35.76], [1.96, 2.83, 35.7], [3.92, 1.93, 33.41], [1.08, 0.75, 33.3], [2.47, 0.08, 29.38], [1.88, 3.03, 31.26], [8.1, 9.93, 42.83], [5.06, 8.91, 42.83], [7.08, 7.9, 40.33], [6.07, 0.79, 40.46], [8.1, 9.93, 38.06], [5.06, 8.91, 38.06], [7.12, 7.9, 35.76], [6.03, 0.78, 35.66], [8.21, 9.86, 33.51], [4.95, 8.75, 33.43], [7.22, 7.95, 31.22], [5.78, 0.55, 31.51], [10.13, 3.84, 42.83], [7.09, 2.82, 42.83], [9.11, 1.81, 40.33], [8.1, 4.85, 40.46], [10.13, 3.84, 38.06], [7.09, 2.82, 38.06], [9.09, 1.82, 35.7], [8.12, 4.84, 35.78], [10.02, 3.94, 33.29], [6.89, 2.92, 33.27], [8.86, 1.73, 31.23], [7.54, 4.76, 30.68], [6.07, 5.87, 42.83], [3.03, 4.85, 42.83], [5.05, 3.84, 40.33], [4.04, 6.88, 40.46], [6.07, 5.87, 38.06], [3.03, 4.85, 38.06], [5.06, 3.84, 35.79], [4.04, 6.86, 35.73], [6.28, 5.86, 33.5], [2.95, 4.87, 33.43], [5.44, 2.54, 29.1], [4.45, 6.08, 31.27]], "relaxed_positions_A": [[8.84, 6.26, 7.57], [6.41, 3.89, 7.58], [5.58, 2.58, 8.78], [9.66, 7.57, 8.78], [2.54, 10.15, 9.34], [7.62, 5.08, 8.81], [1.37, 8.39, 9.47], [8.96, 3.63, 9.82], [6.27, 6.53, 9.81], [3.72, 1.76, 9.48], [8.68, 9.07, 9.84], [6.56, 1.08, 9.84], [6.18, 3.77, 10.43], [1.16, 1.14, 10.32], [9.04, 6.38, 10.42], [3.92, 9.01, 10.33], [7.53, 7.68, 11.08], [7.7, 2.47, 11.09], [2.54, 2.45, 11.24], [2.54, 7.7, 11.24], [5.19, 0.32, 11.19], [9.93, 4.76, 11.27], [10.04, 9.84, 11.19], [5.3, 5.39, 11.27], [9.04, 1.22, 12.19], [3.9, 3.89, 12.1], [6.19, 8.94, 12.19], [1.18, 6.27, 12.1], [3.56, 1.08, 12.49], [1.52, 9.07, 12.49], [6.69, 6.25, 12.62], [8.54, 3.91, 12.62], [3.91, 6.62, 12.44], [6.31, 1.55, 12.65], [8.92, 8.61, 12.65], [1.17, 3.53, 12.44], [2.54, 5.07, 13.35], [7.61, 0.0, 13.4], [9.8, 2.53, 13.73], [0.31, 7.62, 13.71], [5.43, 7.62, 13.72], [4.77, 2.53, 13.71], [7.61, 5.08, 14.1], [2.54, 0.0, 14.07], [6.28, 3.51, 14.83], [3.87, 8.58, 14.83], [1.2, 1.57, 14.83], [8.95, 6.64, 14.83], [6.64, 9.04, 14.92], [8.58, 1.11, 14.92], [3.51, 3.96, 14.92], [1.57, 6.19, 14.92], [1.11, 8.95, 15.28], [6.19, 6.28, 15.28], [3.96, 1.2, 15.28], [9.04, 3.87, 15.28], [2.54, 2.54, 16.25], [2.54, 7.61, 16.25], [7.61, 7.61, 16.25], [7.61, 2.54, 16.25], [0.0, 5.42, 16.25], [5.08, 9.81, 16.25], [5.08, 4.73, 16.25], [0.0, 0.34, 16.25], [3.96, 6.28, 17.22], [9.04, 8.95, 17.22], [1.11, 3.87, 17.22], [6.19, 1.2, 17.22], [8.58, 6.19, 17.59], [6.64, 3.96, 17.59], [1.57, 1.11, 17.59], [3.51, 9.04, 17.59], [8.95, 1.57, 17.68], [1.2, 6.64, 17.68], [3.87, 3.51, 17.68], [6.28, 8.58, 17.68], [7.61, 0.0, 18.45], [2.54, 5.08, 18.45], [4.73, 7.61, 18.79], [5.42, 2.54, 18.79], [0.34, 2.54, 18.79], [9.81, 7.61, 18.79], [2.54, 0.0, 19.13], [7.61, 5.08, 19.13], [1.2, 8.58, 19.9], [8.95, 3.51, 19.9], [6.28, 6.64, 19.9], [3.87, 1.57, 19.9], [1.57, 3.96, 19.99], [3.51, 6.19, 19.99], [8.58, 9.04, 19.99], [6.64, 1.11, 19.99], [6.19, 3.87, 20.36], [1.11, 1.2, 20.36], [9.04, 6.28, 20.36], [3.96, 8.95, 20.36], [7.61, 7.61, 21.33], [7.61, 2.54, 21.33], [2.54, 2.54, 21.33], [2.54, 7.61, 21.33], [5.08, 0.34, 21.33], [0.0, 4.73, 21.33], [0.0, 9.81, 21.33], [5.08, 5.42, 21.33], [9.04, 1.2, 22.3], [3.96, 3.87, 22.3], [6.19, 8.95, 22.3], [1.11, 6.28, 22.3], [3.51, 1.11, 22.66], [1.57, 9.04, 22.66], [6.64, 6.19, 22.66], [8.58, 3.96, 22.66], [3.87, 6.64, 22.76], [6.28, 1.57, 22.76], [8.95, 8.58, 22.76], [1.2, 3.51, 22.76], [2.53, 5.08, 23.47], [7.61, 10.14, 23.47], [9.83, 2.52, 23.83], [0.34, 7.62, 23.86], [5.39, 7.64, 23.86], [4.73, 2.53, 23.84], [7.62, 5.08, 24.21], [2.56, 10.11, 24.2], [6.24, 3.54, 25.09], [3.86, 8.55, 25.1], [1.2, 1.52, 24.98], [8.97, 6.63, 25.08], [6.59, 9.1, 25.03], [8.62, 1.07, 25.0], [3.45, 3.94, 25.0], [1.61, 6.2, 25.08], [1.11, 8.93, 25.45], [6.2, 6.31, 25.47], [3.99, 1.17, 25.44], [9.04, 3.86, 25.45], [2.54, 2.49, 26.35], [2.43, 7.62, 26.51], [7.63, 7.76, 26.33], [7.62, 2.4, 26.27], [0.11, 5.36, 26.32], [5.07, 9.82, 26.45], [4.9, 4.85, 26.25], [-0.0, 0.31, 26.41], [3.82, 6.23, 27.45], [8.93, 9.01, 27.33], [1.25, 3.9, 27.35], [6.26, 1.24, 27.45], [1.57, 1.14, 27.79], [3.42, 8.96, 27.94], [8.95, 1.63, 27.72], [0.84, 6.67, 27.89], [4.02, 3.43, 27.67], [6.25, 8.54, 27.78], [7.74, 10.1, 28.72], [2.73, 4.85, 28.78], [4.8, 7.58, 28.94], [0.19, 2.74, 28.83], [4.25, 1.0, 29.88], [5.58, 4.36, 29.96], [2.04, 7.93, 42.7], [9.14, 6.91, 42.7], [1.02, 5.9, 40.21], [10.15, 8.94, 40.34], [2.04, 7.93, 37.93], [9.14, 6.91, 37.93], [1.02, 5.89, 35.69], [0.05, 8.91, 35.63], [2.07, 7.91, 33.15], [9.3, 6.88, 33.27], [0.18, 6.33, 29.78], [0.08, 9.06, 31.07], [4.07, 1.84, 42.7], [1.02, 0.82, 42.7], [3.05, 9.96, 40.21], [2.03, 2.85, 40.34], [4.07, 1.84, 37.93], [1.02, 0.82, 37.93], [3.04, 9.95, 35.69], [2.0, 2.85, 35.63], [4.01, 1.92, 33.39], [1.07, 0.75, 33.35], [2.49, 0.09, 29.34], [1.94, 2.98, 31.27], [8.13, 9.96, 42.7], [5.08, 8.94, 42.7], [7.11, 7.93, 40.21], [6.09, 0.82, 40.34], [8.13, 9.96, 37.93], [5.08, 8.94, 37.93], [7.12, 7.93, 35.69], [6.06, 0.81, 35.62], [8.18, 9.89, 33.51], [4.94, 8.84, 33.37], [7.22, 7.95, 31.28], [5.85, 0.6, 31.42], [10.16, 3.87, 42.7], [7.11, 2.85, 42.7], [9.14, 1.84, 40.21], [8.12, 4.88, 40.34], [10.16, 3.87, 37.93], [7.11, 2.85, 37.93], [9.11, 1.86, 35.64], [8.16, 4.89, 35.7], [10.12, 3.97, 33.29], [6.94, 2.95, 33.29], [8.94, 1.74, 31.34], [7.63, 4.74, 30.6], [6.1, 5.9, 42.7], [3.05, 4.88, 42.7], [5.08, 3.87, 40.21], [4.06, 6.91, 40.34], [6.1, 5.9, 37.93], [3.05, 4.88, 37.93], [5.11, 3.88, 35.72], [4.05, 6.89, 35.65], [6.25, 5.89, 33.46], [3.01, 4.9, 33.44], [5.36, 2.51, 28.99], [4.51, 5.81, 31.17]], "largest_force_eV_per_A": 0.057}, "notes_on_the_results": {"warnings": ["Alone, the slab of In₂O₃ has states deep in its gap, as a face that isn't fully reconstructed does. Its bare levels, the dipole and the work may therefore be far from a real surface's, and so may the line-up where the crystals hardly bond.", "The Fermi level has reached r²SCAN's own conduction band, whose carriers hold it back, so the barriers are less sure. The edges are read just behind the relaxed atoms.", "A negative barrier's size isn't reliable, since the edges were corrected after the charge had settled, and the k-mesh misses the band's extremum. It means that there is little or no barrier, and that the other is about the gap.", "The joined cell has rearranged, moving an atom of O in In₂O₃ by 4.0 Å and an atom of Tm in TmIn₃ by 2.5 Å, and another search could end elsewhere.", "The crystals have begun to react or mix, and the values include that. These atoms have lost at least half of their shortest bonds to their own crystal, and are bonded to the other: 1 In of In₂O₃ (from O to Tm), 2 O of In₂O₃ (from In to Tm) and 3 Tm of TmIn₃ (from In to O)."]}, "run_times": ["structure search with the learned potential PET-MAD and D3 (220 atoms): 1,205 s on 16 vCPUs (AMD EPYC).", "r²SCAN+rVV10 potentials and edges of a bulk crystal in our DFT code (40 atoms): 42 s on 16 vCPUs (Intel Xeon).", "HSE06 band edges of a bulk crystal in our DFT code (40 atoms): 15 s on 60 vCPUs (AMD EPYC).", "r²SCAN+rVV10 relaxation of a slab in our DFT code, 7 runs (60 to 220 atoms): 34 to 770 s each on 16 vCPUs (AMD EPYC, Intel Xeon).", "r²SCAN+rVV10 single point of a slab in our DFT code, 3 runs (220 atoms): 339 to 746 s each on 60 vCPUs (AMD EPYC, Intel Xeon).", "r²SCAN+rVV10 single point of a slab in our DFT code, 4 runs (60 to 160 atoms): 37 to 250 s each on 16 vCPUs (AMD EPYC)."]}